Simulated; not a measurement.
{"series": "Wet etching by peracetic acid with HF, as an oxidant, with 3 further water molecules: Si–GeH₃, with OH or GeH₃ on the centre", "what_changes": "the number of GeH₃ groups on the centre", "about": "These values are gathered from the members' own records, and the series may have further members that aren't given here. A pair of members is compared in the methods that have both. The methods disagree on it if two put it in opposite orders, each by more than any stated margin, and it's otherwise too close to tell if one is within that margin. Signs are counted likewise. A percentage is null where the mean size is within the margin. Agreement between methods doesn't show that they're right.", "quantities": [{"quantity": "the free-energy barrier at 25 °C, in kJ/mol, as the largest rise from the separate reactants, their complex or an intermediate", "methods_and_checks": ["Each cluster is a free molecule, whose name gives the bond that breaks after a dash, or as atoms 1 and 2 of its SMILES, and one step's rate isn't a film's etch rate. The functionals' values are def2-TZVPD single points by PySCF 2.15.1, in SMD water unless another continuum is named, on B3LYP-D4's structures, which a learned potential proposed, and with B3LYP-D4's vibrations. Any CCSD(T) is Psi4 1.11's DLPNO, with MP2's correction to the basis limit and ωB97M-V's solvation. The separate reactants are the cluster alone, and the etchant with its waters, each at 1 mol/L but for water, which is pure. Every method's barrier is along the path whose top is the lowest found by ωB97M-V, though it may start from a minimum beside that path, and every method's highest free energy is on that same path, which needn't be the lowest by the other methods. These calculations missed their check against measurements. ωB97M-V's barriers are 13 kJ/mol (17%) off on average for molecules in water, and order 49 of 53 clearly different pairs rightly, but its differences are about as far off as the measured ones are large. Against films' etch rates it's 27 kJ/mol (30%) off for Si, Ge and their compounds, and 44 (54%) too low for metals' oxides. It orders only 24 of 35 clear pairs of films rightly, and wrongly makes nitride faster than silica in dilute HF, and Ge slower than Si in H₂O₂.", "In our oxidations by peroxides, ωB97M-V is on average 14 kJ/mol (about 12% of the barrier) above CCSD(T) at 100 highest saddles whose O–O is over 1.7 Å, by up to 49, but on average level with it at 292 shorter ones. So a barrier with a long O–O is probably too high, and its choice between two mechanisms with unlike O–O lengths is unreliable.", "The products' complex is the lowest oxidised form that was found, which may lie further steps beyond the last saddle.", "The etchant's parts start together, and the cost of bringing them together from a dilute bath is left out."], "members": [{"member": "Si(OH)₃–GeH₃", "note": "Oxidation in several steps. Its zero leaves out the coming together of C₂H₄O₃ and HF from a dilute bath, whose free energy is +7 kJ/mol by ωB97M-V at 1 mol/L, from three waters round each.", "ωB97M-V": 85.5, "PBE0-D3(BJ)": 73.5, "r²SCAN-D4": 60.4, "LC-ωPBE-D3(BJ)": 100.8, "ωB97M-V in C-PCM": 89.2}, {"member": "Si(GeH₃)(OH)₂–GeH₃", "note": "Oxidation in several steps. Its zero leaves out the coming together of C₂H₄O₃ and HF from a dilute bath, whose free energy is +7 kJ/mol by ωB97M-V at 1 mol/L, from three waters round each.", "ωB97M-V": 81.5, "PBE0-D3(BJ)": 69.9, "r²SCAN-D4": 58.3, "LC-ωPBE-D3(BJ)": 97.2, "ωB97M-V in C-PCM": 83.4}, {"member": "Si(GeH₃)₂(OH)–GeH₃", "note": "Oxidation in several steps. Its zero leaves out the coming together of C₂H₄O₃ and HF from a dilute bath, whose free energy is +7 kJ/mol by ωB97M-V at 1 mol/L, from three waters round each.", "ωB97M-V": 85.2, "PBE0-D3(BJ)": 75.4, "r²SCAN-D4": 65.5, "LC-ωPBE-D3(BJ)": 100.6, "ωB97M-V in C-PCM": 87.9}, {"member": "Si(GeH₃)₃–GeH₃", "note": "Oxidation in one step. Its zero leaves out the coming together of C₂H₄O₃ and HF from a dilute bath, whose free energy is +7 kJ/mol by ωB97M-V at 1 mol/L, from three waters round each.", "ωB97M-V": 125.6, "PBE0-D3(BJ)": 117.1, "r²SCAN-D4": 94.9, "LC-ωPBE-D3(BJ)": 143.0, "ωB97M-V in C-PCM": 129.3}], "agreement": {"margin": 4.0, "all methods": {"on_each_member's_sign": {"agree": 4, "disagree": 0}, "on_each_pair's_order": {"agree": 3, "disagree": 0, "too_close_to_tell": 3}}, "PBE0-D3(BJ) against ωB97M-V": {"on_each_member's_sign": {"agree": 4, "disagree": 0}, "on_each_pair's_order": {"agree": 3, "disagree": 0, "too_close_to_tell": 3}, "mean_difference": -10.5, "mean_absolute_difference_as_percent_of_the_mean_size": 11.1, "mean_absolute_difference_in_changes_between_members_as_percent_of_their_mean_size": 9.3}, "r²SCAN-D4 against ωB97M-V": {"on_each_member's_sign": {"agree": 4, "disagree": 0}, "on_each_pair's_order": {"agree": 3, "disagree": 0, "too_close_to_tell": 3}, "mean_difference": -24.7, "mean_absolute_difference_as_percent_of_the_mean_size": 26.1, "mean_absolute_difference_in_changes_between_members_as_percent_of_their_mean_size": 26.3}, "LC-ωPBE-D3(BJ) against ωB97M-V": {"on_each_member's_sign": {"agree": 4, "disagree": 0}, "on_each_pair's_order": {"agree": 3, "disagree": 0, "too_close_to_tell": 3}, "mean_difference": 15.9, "mean_absolute_difference_as_percent_of_the_mean_size": 16.9, "mean_absolute_difference_in_changes_between_members_as_percent_of_their_mean_size": 5.0}, "ωB97M-V in C-PCM against ωB97M-V": {"on_each_member's_sign": {"agree": 4, "disagree": 0}, "on_each_pair's_order": {"agree": 3, "disagree": 0, "too_close_to_tell": 3}, "mean_difference": 3.0, "mean_absolute_difference_as_percent_of_the_mean_size": 3.2, "mean_absolute_difference_in_changes_between_members_as_percent_of_their_mean_size": 4.8}}}, {"quantity": "the path's highest free energy above the separate reactants at 25 °C, in kJ/mol", "methods_and_checks": ["Each cluster is a free molecule, whose name gives the bond that breaks after a dash, or as atoms 1 and 2 of its SMILES, and one step's rate isn't a film's etch rate. The functionals' values are def2-TZVPD single points by PySCF 2.15.1, in SMD water unless another continuum is named, on B3LYP-D4's structures, which a learned potential proposed, and with B3LYP-D4's vibrations. Any CCSD(T) is Psi4 1.11's DLPNO, with MP2's correction to the basis limit and ωB97M-V's solvation. The separate reactants are the cluster alone, and the etchant with its waters, each at 1 mol/L but for water, which is pure. Every method's barrier is along the path whose top is the lowest found by ωB97M-V, though it may start from a minimum beside that path, and every method's highest free energy is on that same path, which needn't be the lowest by the other methods. These calculations missed their check against measurements. ωB97M-V's barriers are 13 kJ/mol (17%) off on average for molecules in water, and order 49 of 53 clearly different pairs rightly, but its differences are about as far off as the measured ones are large. Against films' etch rates it's 27 kJ/mol (30%) off for Si, Ge and their compounds, and 44 (54%) too low for metals' oxides. It orders only 24 of 35 clear pairs of films rightly, and wrongly makes nitride faster than silica in dilute HF, and Ge slower than Si in H₂O₂.", "In our oxidations by peroxides, ωB97M-V is on average 14 kJ/mol (about 12% of the barrier) above CCSD(T) at 100 highest saddles whose O–O is over 1.7 Å, by up to 49, but on average level with it at 292 shorter ones. So a barrier with a long O–O is probably too high, and its choice between two mechanisms with unlike O–O lengths is unreliable.", "The products' complex is the lowest oxidised form that was found, which may lie further steps beyond the last saddle.", "The etchant's parts start together, and the cost of bringing them together from a dilute bath is left out."], "members": [{"member": "Si(OH)₃–GeH₃", "ωB97M-V": 85.5, "PBE0-D3(BJ)": 73.5, "r²SCAN-D4": 60.4, "LC-ωPBE-D3(BJ)": 100.8, "ωB97M-V in C-PCM": 89.2}, {"member": "Si(GeH₃)(OH)₂–GeH₃", "ωB97M-V": 81.5, "PBE0-D3(BJ)": 69.9, "r²SCAN-D4": 58.3, "LC-ωPBE-D3(BJ)": 97.2, "ωB97M-V in C-PCM": 83.4}, {"member": "Si(GeH₃)₂(OH)–GeH₃", "ωB97M-V": 85.2, "PBE0-D3(BJ)": 75.4, "r²SCAN-D4": 65.5, "LC-ωPBE-D3(BJ)": 100.6, "ωB97M-V in C-PCM": 87.9}, {"member": "Si(GeH₃)₃–GeH₃", "ωB97M-V": 125.6, "PBE0-D3(BJ)": 117.1, "r²SCAN-D4": 94.9, "LC-ωPBE-D3(BJ)": 143.0, "ωB97M-V in C-PCM": 129.3}], "agreement": {"margin": 4.0, "all methods": {"on_each_member's_sign": {"agree": 4, "disagree": 0}, "on_each_pair's_order": {"agree": 3, "disagree": 0, "too_close_to_tell": 3}}, "PBE0-D3(BJ) against ωB97M-V": {"on_each_member's_sign": {"agree": 4, "disagree": 0}, "on_each_pair's_order": {"agree": 3, "disagree": 0, "too_close_to_tell": 3}, "mean_difference": -10.5, "mean_absolute_difference_as_percent_of_the_mean_size": 11.1, "mean_absolute_difference_in_changes_between_members_as_percent_of_their_mean_size": 9.3}, "r²SCAN-D4 against ωB97M-V": {"on_each_member's_sign": {"agree": 4, "disagree": 0}, "on_each_pair's_order": {"agree": 3, "disagree": 0, "too_close_to_tell": 3}, "mean_difference": -24.7, "mean_absolute_difference_as_percent_of_the_mean_size": 26.1, "mean_absolute_difference_in_changes_between_members_as_percent_of_their_mean_size": 26.3}, "LC-ωPBE-D3(BJ) against ωB97M-V": {"on_each_member's_sign": {"agree": 4, "disagree": 0}, "on_each_pair's_order": {"agree": 3, "disagree": 0, "too_close_to_tell": 3}, "mean_difference": 15.9, "mean_absolute_difference_as_percent_of_the_mean_size": 16.9, "mean_absolute_difference_in_changes_between_members_as_percent_of_their_mean_size": 5.0}, "ωB97M-V in C-PCM against ωB97M-V": {"on_each_member's_sign": {"agree": 4, "disagree": 0}, "on_each_pair's_order": {"agree": 3, "disagree": 0, "too_close_to_tell": 3}, "mean_difference": 3.0, "mean_absolute_difference_as_percent_of_the_mean_size": 3.2, "mean_absolute_difference_in_changes_between_members_as_percent_of_their_mean_size": 4.8}}}]}